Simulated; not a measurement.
{"formula": "Zr5TaRh6", "space_group": "C2/m", "property": "Bader charges", "method": {"name": "r²SCAN, with Bader's analysis of the density", "program": "our DFT code", "known_error": "In our tests on over 100 crystals, our DFT code's and VASP's mean charges of an element differed by 0.01 e in the median, and by about 0.3 e at most, in perchlorates, where our DFT code's match a calculation with all the electrons."}, "notes": ["Sites are numbered by element in the order of the structure's list, and are given only where an element's atoms differ by 0.05 e or more.", "A Bader charge is not an oxidation state: in a salt it's usually smaller, and in an alloy it also counts how the atoms share the space.", "Our own script averages the atoms' charges, and gives any maximum of the density on a bond between two like atoms of a non-metal or metalloid to those atoms.", "Electrons between the atoms, as in an electride, count as an atom's unless the density has a maximum there.", "The values leave out spin–orbit coupling."], "structure": {"cell": {"a": 15.363, "b": 4.303, "c": 6.627, "beta": 102.45}, "sites": [["Zr", "2a", 0, 0, 0], ["Zr", "4i", 0.3231, 0, 0.9113], ["Zr", "4i", 0.3247, 0, 0.4125], ["Ta", "2c", 0, 0, 0.5], ["Rh", "4i", 0.1406, 0, 0.3239], ["Rh", "4i", 0.1407, 0, 0.8169], ["Rh", "4i", 0.4999, 0, 0.2663]], "relaxed_in": "r²SCAN", "starting_structure": "a guess, made by putting other elements into another crystal's structure, and relaxing or resizing it with learned potentials"}, "values": {"mean_charges_e": {"Zr": 1.63, "Ta": 1.38, "Rh": -1.59}, "charges_of_unlike_sites_e": {"Rh1": -1.75, "Rh2": -1.75, "Rh3": -1.26}, "mean_basin_volumes_Å3": {"Zr": 13.8, "Ta": 13.3, "Rh": 21.9}}, "ground_state": {"method": "r²SCAN", "program": "our DFT code", "energy_above_hull_meV_per_atom": 0, "magnetic_order": "none"}, "run_times": {"this_property": ["Our DFT code, r²SCAN single point with Bader charges (12 atoms, 540 k-points): 22 s on 16 vCPUs (AMD EPYC)."]}}